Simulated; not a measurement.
{"formula": "La5IrS4", "space_group": "I4/m", "property": "plasma frequency and Fermi velocity", "method": {"name": "r²SCAN+rVV10", "program": "The DFT code and BoltzTraP2 26.3.1", "known_error": "In our tests on 28 metals, its plasma frequencies missed the measured ones by 13% in the median and were mostly too high, most of all in the magnets Fe and FeSn, at 1.7 and 2.6 times the measured."}, "notes": ["BoltzTraP2 interpolated the bands from 352 irreducible k-points. The sums over the Fermi surface are at 300 K, without spin–orbit coupling. The plasma frequency is Drude's, unscreened. All electrons are taken to have one mean free path λ, which isn't calculated. Correlations that make electrons heavier are left out."], "caution": "The crystal's structure or ground state is in some doubt; see the notes after the results.", "structure": {"cell": {"a": 9.303, "c": 5.975}, "sites": [["La", "2a", 0, 0, 0], ["La", "8h", 0.209, 0.402, 0], ["Ir", "2b", 0, 0, 0.5], ["S", "8h", 0.0964, 0.6958, 0]], "relaxed_in": "r²SCAN+rVV10", "starting_structure": "a guess, made by putting other elements into another crystal's structure, and relaxing or resizing it with learned potentials"}, "values": {"plasma_frequency_eV": 2.33, "rms_fermi_velocity_1e5_m_per_s": 2.42, "resistivity_times_mean_free_path_1e-16_ohm_m2": 23.7, "lowest_plasma_frequency_eV": 2.11, "highest_plasma_frequency_eV": 2.72, "resistivity_times_mean_free_path_along_best_axis_1e-16_ohm_m2": 17.4, "resistivity_times_mean_free_path_along_worst_axis_1e-16_ohm_m2": 28.8}, "ground_state": {"method": "r²SCAN+rVV10", "program": "dft", "energy_above_hull_meV_per_atom": 23, "magnetic_order": "none"}, "notes_on_the_results": {"notes": ["The plasma frequency is 2.11 eV in the ab plane and 2.72 along c, with a root mean square of 2.33. On their own k-mesh, these sums have 0.92 states per eV and atom at the Fermi level.", "The resistivity times λ is 28.8 × 10⁻¹⁶ Ω m² in the ab plane and 17.4 along c, with a harmonic mean of 23.7.", "The remaining notes are on the crystal's structure and ground state.", "Learned potentials relaxed some other structures of this formula and put them higher, and DFT didn't calculate them, so one may still be lower."]}, "run_times": {"this_property": ["r²SCAN+rVV10 single point with band energies, 5 runs (10 atoms, 180 k-points): from 16 s (bands at 50 k-points) to 38 s (bands at 320 k-points) on 16 vCPUs (Intel Xeon), summing to 2.1 min.", "BoltzTraP2, band interpolation and Boltzmann transport, 3 runs (10 atoms): from 2 s (4 bands, 50 irreducible k-points) to 4 s (5 bands, 352 irreducible k-points) on 4 vCPUs (AMD EPYC), summing to 8 s.", "Together these used 35 vCPU-minutes."]}}